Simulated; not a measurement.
{"material": "I-42d CuGaTe₂(110) on I4/mmm Li₂CN₂(101)", "family": "junctions of semiconductors and insulators", "design": {"substrate": "Li2CN2", "film": "CuGaTe2", "fit": 1}, "method": "One abrupt interface between two stoichiometric slabs in vacuum, at 0 K, with the film strained to the substrate. Indices are on the axes of each space group's standard setting. Each crystal was relaxed beforehand in r²SCAN+rVV10 in VASP. The learned potential PET-MAD ranked its faces and endings, and with D3 chose the arrangement, and but for magnetic metals and some other magnets set the film's thinning and inner displacements and each slab's far face, which DFT holds as they are. r²SCAN+rVV10 in our DFT code (PAW, 480 eV, dipole correction) relaxed up to 6 Å on each side of the interface, and the same atoms of each slab alone, for up to three pairs of endings. The values are those of the pair with the highest work of separation less the cost of its two cuts, which is the potential's less what the bare slabs gain in DFT. Band edges are those of the unstrained bulk crystals in HSE06, plus any spin–orbit shift from r²SCAN in VASP, lined up by the atoms' potentials in each slab's middle, and followed to the interface along any field there.", "check_against_measurements": {"summary": "The valence offsets were compared with published measurements on 103 pairs, whatever face was measured, and the conduction offsets on 40, many of them derived from measured gaps. They were 0.91 and 0.93 eV off (root mean square). Half of the valence offsets were within 0.38 eV, but 19 missed by over 1 eV, and the worst by 3.9 eV. Sorted afterwards, those with a face that is said to be made neutral by a partly filled plane, or with a warning of a field, did no better than predicting no change, and those with a gap of over 6 eV were about 1.2 eV off. The work and the dipole are unchecked. About a fifth of the library was added after this comparison: most of its magnets, ordered alloys and semimetals, every crystal of over 24 atoms, and those with Pr, Nd or a noble gas.", "properties": {"valence offset": {"bar": "missed, with a mean error in a change of 0.92 eV, against a bar of 0.35 and 1.76 for predicting no change", "least_change_taken_as_resolved": "0.95 eV"}, "conduction offset": {"bar": "missed, with a mean error in a change of 0.70 eV, against a bar of 0.35 and 1.42 for predicting no change", "least_change_taken_as_resolved": "0.95 eV"}}}, "known_limit": "Our DFT code often warns that a k-mesh, which is shifted off Γ, lacks the crystal's symmetry. For 107 bulk crystals with that warning, the HSE06 gaps were within 0.1 eV of VASP's. Its effect on the slabs is untested.", "warnings": ["Nothing tests how far the two crystals would react in time, or whether this interface could be grown. Other faces, endings or oxygen contents can give very different values."], "substrate": {"formula": "Li2CN2", "space_group": "I4/mmm", "lattice_lengths_A": [3.635, 3.635, 8.727], "face": "(101)", "cells_in_the_ending": 1, "outer_planes_before_relaxing": "Li, N at 0.4 Å, C at 0.8 Å, N at 1.3 Å", "on_the_relaxed_bare_face": "each element's outermost atom lies at a depth of 0.0 Å for Li, 0.3 Å for N and 0.7 Å for C", "hse06_gap_eV": 4.92, "r2scan_rvv10_gap_without_spin_orbit_coupling_eV": 3.94, "spin_orbit_coupling_included": false, "bare_ionisation_energy_eV": 5.17, "bare_electron_affinity_eV": 0.25}, "film": {"formula": "CuGaTe2", "space_group": "I-42d", "lattice_lengths_A": [6.003, 6.003, 11.971], "face": "(110)", "cells_in_the_ending": 1, "outer_planes_before_relaxing": "CuGaTe₂, CuGaTe₂ at 2.2 Å", "on_the_relaxed_bare_face": "each element's outermost atom lies at a depth of 0.0 Å for Te, 0.9 Å for Ga and 0.9 Å for Cu", "note": "The lattice lengths are the unstrained crystal's, and the bare levels the strained film's.", "hse06_gap_eV": 1.2, "r2scan_rvv10_gap_without_spin_orbit_coupling_eV": 0.78, "spin_orbit_coupling_included": true, "bare_ionisation_energy_eV": 4.98, "bare_electron_affinity_eV": 3.78}, "fit": "2 cells of CuGaTe₂(110) on 6 of Li₂CN₂(101), with [1-11] along [1-3-1], in 103.1 Å² and 268 atoms; the film is strained by +3.5% and −2.0% in the plane and −0.6% along its normal", "values": {"valence_offset_eV": 1.23, "conduction_offset_eV": -2.49, "work_of_separation_J_per_m2": 0.3, "shortest_distance_across_A": 2.0, "interface_dipole_eV": 1.04, "alignment": "straddling (type I), with the lower conduction edge in CuGaTe₂ and the higher valence edge in CuGaTe₂"}, "standard_errors": {}, "definitions": {"valence_offset_eV": "The film's valence edge less the substrate's.", "conduction_offset_eV": "The film's conduction edge less the substrate's.", "work_of_separation_J_per_m2": "The energy to part the interface into two relaxed slabs, with the film still strained.", "shortest_distance_across_A": "The shortest distance between an atom of the substrate and one of the film.", "interface_dipole_eV": "How far joining raises the film's levels against the substrate's, from where a common vacuum level puts them."}, "search": ["the learned potential PET-MAD, with D3's dispersion, relaxed 32 placings, and has a work of separation of 0.33 J/m² for this one", "Li₂CN₂ ends, before relaxing and in one cell of its face, in Li, N at 0.4 Å, C at 0.8 Å, N at 1.3 Å", "CuGaTe₂ ends, before relaxing and in one cell of its face, in CuGaTe₂, CuGaTe₂ at 2.2 Å"], "other_endings": [], "bonding": "shortest distance across 2.00 Å (Ga–N, the film's atom first); contacts within 1.17 times their covalent radii and 0.7 Å of both atoms' shortest: Ga–N 1.0 per nm² at 2.00 Å, Te–Li 2.9 per nm² at 2.93–3.11 Å", "structure": {"cell_A": [[5.453, 4.727, 0.0], [-10.906, 9.454, 0.0], [0.0, 0.0, 56.0]], "symbols": "Li N C N Li Li N C N Li Li N C N Li Li N C N Li Li N C N Li Li N C N Li Li N C N Li Li N C N Li Li N C N Li Li N C N Li Li N C N Li Li N C N Li Li N C N Li Li N C N Li Li N C N Li Li N C N Li Li N C N Li Li N C N Li Li N C N Li Li N C N Li Li N C N Li Li N C N Li Li N C N Li Li N C N Li Li N C N Li Li N C N Li Li N C N Li Li N C N Li Li N C N Li Li N C N Li Li N C N Li Li N C N Li Li N C N Li Li N C N Li Li N C N Li Li N C N Li Te Cu Ga Te Te Cu Ga Te Te Cu Ga Te Te Cu Ga Te Te Cu Ga Te Te Cu Ga Te Te Cu Ga Te Te Cu Ga Te Te Cu Ga Te Te Cu Ga Te Te Cu Ga Te Te Cu Ga Te Te Cu Ga Te Te Cu Ga Te Te Cu Ga Te Te Cu Ga Te Te Cu Ga Te Te Cu Ga Te Te Cu Ga Te Te Cu Ga Te Te Cu Ga Te Te Cu Ga Te", "substrate_atoms": 180, "positions_from_the_learned_potential_A": [[-5.45, 13.73, 6.9], [-9.09, 8.25, 7.19], [-3.63, 11.83, 7.61], [-3.64, 10.68, 8.05], [-5.45, 9.85, 8.45], [-3.64, 10.59, 10.11], [-5.45, 9.72, 10.5], [-9.09, 8.59, 10.96], [-3.64, 12.18, 11.42], [-5.45, 11.3, 11.79], [-3.64, 12.0, 13.47], [-5.45, 11.12, 13.83], [-5.45, 9.99, 14.31], [-9.09, 8.85, 14.78], [-5.45, 12.7, 15.14], [-9.09, 8.67, 16.82], [-5.45, 12.52, 17.19], [-5.45, 11.38, 17.66], [-5.45, 10.25, 18.13], [-5.45, 14.1, 18.5], [-5.45, 10.07, 20.18], [-5.46, 13.96, 20.55], [-5.47, 12.82, 21.0], [-5.47, 11.68, 21.44], [-3.64, 10.85, 21.82], [-5.46, 11.68, 23.52], [-3.63, 10.88, 23.88], [-7.26, 9.76, 24.19], [-5.46, 13.25, 24.75], [-9.0, 7.83, 25.0], [-3.64, 9.0, 6.9], [-1.81, 8.25, 7.19], [-1.82, 7.11, 7.61], [-1.82, 5.96, 8.05], [-3.63, 5.13, 8.45], [-1.82, 5.87, 10.11], [-3.64, 5.0, 10.5], [-1.82, 8.59, 10.96], [-1.82, 7.45, 11.42], [-3.64, 6.58, 11.79], [-1.82, 7.27, 13.47], [-3.64, 6.4, 13.83], [-3.64, 5.26, 14.31], [-1.82, 8.85, 14.78], [-3.64, 7.97, 15.14], [-1.82, 8.67, 16.82], [-3.64, 7.79, 17.19], [-3.64, 6.66, 17.66], [-3.64, 5.52, 18.13], [-3.64, 9.37, 18.5], [-3.64, 5.34, 20.18], [-3.64, 9.22, 20.55], [-3.61, 8.07, 20.97], [-3.58, 6.92, 21.39], [-1.79, 6.04, 21.84], [-3.58, 6.82, 23.43], [-1.79, 5.93, 23.89], [-5.43, 4.91, 24.17], [-3.5, 8.49, 24.44], [-1.75, 7.69, 24.99], [-7.27, 9.0, 6.9], [-5.45, 8.25, 7.19], [-5.45, 7.11, 7.61], [-5.45, 5.96, 8.05], [-1.82, 9.85, 8.45], [-5.46, 5.87, 10.11], [-1.82, 9.72, 10.5], [-5.45, 8.59, 10.96], [-5.45, 7.45, 11.42], [-7.27, 6.58, 11.79], [-5.45, 7.27, 13.47], [-7.27, 6.4, 13.83], [-1.82, 9.99, 14.31], [-5.45, 8.85, 14.78], [-7.27, 7.97, 15.14], [-5.45, 8.67, 16.82], [-7.27, 7.79, 17.19], [-7.27, 6.66, 17.66], [-1.82, 10.25, 18.13], [-7.27, 9.37, 18.5], [-1.82, 10.07, 20.18], [-7.28, 9.24, 20.56], [-7.27, 8.09, 20.96], [-7.26, 6.94, 21.37], [-5.43, 6.11, 21.79], [-7.24, 6.87, 23.41], [-5.42, 6.1, 23.84], [-3.56, 9.68, 24.17], [-7.18, 8.56, 24.38], [-5.37, 7.85, 24.82], [0.0, 9.0, 6.9], [-3.63, 3.52, 7.19], [1.82, 7.11, 7.61], [1.82, 5.96, 8.05], [0.0, 5.13, 8.45], [1.81, 5.87, 10.11], [-0.0, 5.0, 10.5], [-3.64, 3.86, 10.96], [1.82, 7.45, 11.42], [0.0, 6.58, 11.79], [1.82, 7.27, 13.47], [0.0, 6.4, 13.83], [-0.0, 5.26, 14.31], [-3.64, 4.12, 14.78], [0.0, 7.97, 15.14], [-3.64, 3.94, 16.82], [-0.0, 7.79, 17.19], [0.0, 6.66, 17.66], [-0.0, 5.52, 18.13], [0.0, 9.37, 18.5], [-0.0, 5.34, 20.18], [0.01, 9.17, 20.56], [0.03, 8.03, 21.01], [0.05, 6.89, 21.47], [1.82, 5.97, 21.88], [0.02, 6.76, 23.51], [1.8, 5.66, 23.99], [-1.87, 4.81, 24.38], [0.03, 8.46, 24.48], [1.67, 7.88, 25.4], [1.82, 4.28, 6.9], [3.64, 3.52, 7.19], [-7.27, 11.83, 7.61], [-7.27, 10.68, 8.05], [-9.09, 9.85, 8.45], [-7.27, 10.59, 10.11], [-9.09, 9.72, 10.5], [3.63, 3.86, 10.96], [-7.27, 12.18, 11.42], [1.82, 1.85, 11.79], [-7.27, 12.0, 13.47], [1.82, 1.67, 13.83], [-9.09, 9.99, 14.31], [3.64, 4.12, 14.78], [1.82, 3.25, 15.14], [3.64, 3.94, 16.82], [1.82, 3.07, 17.19], [1.82, 1.93, 17.66], [-9.09, 10.25, 18.13], [1.82, 4.64, 18.5], [-9.09, 10.07, 20.18], [1.82, 4.46, 20.52], [1.81, 3.34, 21.01], [1.78, 2.22, 21.51], [-7.28, 10.84, 21.87], [1.77, 2.16, 23.56], [-7.32, 10.98, 23.98], [0.0, 0.23, 24.38], [1.69, 3.89, 25.7], [-7.16, 12.41, 25.38], [-1.82, 4.28, 6.9], [0.0, 3.52, 7.19], [0.0, 2.38, 7.61], [0.0, 1.23, 8.05], [3.64, 5.13, 8.45], [-0.0, 1.14, 10.11], [3.63, 5.0, 10.5], [-0.0, 3.86, 10.96], [0.0, 2.73, 11.42], [-1.82, 1.85, 11.79], [-0.0, 2.55, 13.47], [-1.82, 1.67, 13.83], [3.64, 5.26, 14.31], [0.0, 4.12, 14.78], [-1.82, 3.25, 15.14], [0.0, 3.94, 16.82], [-1.82, 3.07, 17.19], [-1.82, 1.93, 17.66], [3.64, 5.52, 18.13], [-1.82, 4.64, 18.5], [3.64, 5.34, 20.18], [-1.81, 4.43, 20.54], [-1.84, 3.31, 21.04], [-1.87, 2.19, 21.54], [-0.03, 1.36, 21.9], [-1.88, 2.11, 23.61], [-0.0, 1.41, 24.0], [1.74, 4.8, 24.83], [-1.95, 3.68, 24.86], [-0.25, 2.82, 25.48], [4.07, 5.55, 48.84], [1.65, 5.05, 48.19], [-4.95, 13.33, 48.14], [0.05, 6.74, 49.1], [1.37, 3.04, 46.7], [0.13, 7.95, 46.84], [-1.14, 2.27, 46.67], [-2.92, 4.25, 46.6], [-0.09, 6.62, 44.63], [-5.24, 12.87, 44.57], [1.63, 4.56, 44.56], [4.09, 5.46, 44.51], [-2.73, 4.26, 42.5], [-1.14, 2.22, 42.45], [-7.93, 10.48, 42.46], [1.26, 3.09, 42.4], [3.99, 5.45, 40.39], [1.59, 4.58, 40.34], [-5.2, 12.85, 40.34], [-0.0, 6.62, 40.3], [1.36, 3.07, 38.28], [-7.95, 10.49, 38.23], [-1.11, 2.21, 38.24], [-2.83, 4.27, 38.18], [-0.1, 6.63, 36.17], [-5.23, 12.85, 36.12], [1.61, 4.58, 36.12], [4.09, 5.44, 36.07], [-2.73, 4.26, 34.06], [-1.14, 2.22, 34.01], [-7.93, 10.48, 34.02], [1.26, 3.09, 33.96], [4.0, 5.48, 31.94], [1.61, 4.57, 31.86], [-5.22, 12.86, 31.9], [-0.01, 6.6, 31.85], [1.41, 3.14, 29.71], [0.24, 7.95, 29.7], [-1.07, 2.27, 29.8], [-2.85, 4.25, 29.75], [0.03, 6.7, 27.5], [-5.04, 13.28, 28.29], [1.66, 4.69, 27.54], [4.17, 5.58, 27.62], [-4.11, 7.92, 48.84], [-6.53, 7.41, 48.19], [-2.22, 6.24, 48.14], [-8.13, 9.1, 49.1], [-1.36, 10.13, 46.7], [-8.05, 10.31, 46.84], [-3.87, 9.36, 46.67], [-5.65, 11.34, 46.6], [-8.27, 8.98, 44.63], [-2.51, 5.78, 44.57], [-6.55, 6.92, 44.56], [-4.09, 7.82, 44.51], [-5.45, 11.35, 42.5], [-3.86, 9.31, 42.45], [0.25, 8.12, 42.46], [-1.47, 10.18, 42.4], [-4.19, 7.81, 40.39], [-6.59, 6.94, 40.34], [-2.48, 5.76, 40.34], [-8.18, 8.98, 40.3], [-1.36, 10.16, 38.28], [0.23, 8.13, 38.23], [-3.84, 9.3, 38.24], [-5.56, 11.36, 38.18], [-8.28, 9.0, 36.17], [-2.5, 5.76, 36.12], [-6.57, 6.94, 36.12], [-4.09, 7.8, 36.07], [-5.45, 11.35, 34.06], [-3.86, 9.31, 34.01], [0.25, 8.12, 34.02], [-1.47, 10.18, 33.96], [-4.2, 7.81, 31.98], [-6.61, 6.95, 31.88], [-2.48, 5.75, 31.89], [-8.2, 8.99, 31.85], [-1.34, 10.03, 29.9], [-8.06, 10.46, 29.75], [-3.86, 9.35, 29.86], [-5.62, 11.35, 29.77], [-8.17, 9.1, 27.58], [-2.3, 6.15, 28.2], [-6.54, 7.35, 28.38], [-4.11, 7.86, 27.68]], "relaxed_positions_A": [[-5.45, 13.73, 6.9], [-9.09, 8.25, 7.19], [-3.63, 11.83, 7.61], [-3.64, 10.68, 8.05], [-5.45, 9.85, 8.45], [-3.64, 10.59, 10.11], [-5.45, 9.72, 10.5], [-9.09, 8.59, 10.96], [-3.64, 12.18, 11.42], [-5.45, 11.3, 11.79], [-3.64, 12.0, 13.47], [-5.45, 11.12, 13.83], [-5.45, 9.99, 14.31], [-9.09, 8.85, 14.78], [-5.45, 12.7, 15.14], [-9.09, 8.67, 16.82], [-5.45, 12.52, 17.19], [-5.45, 11.38, 17.66], [-5.45, 10.25, 18.13], [-5.45, 14.1, 18.5], [-5.45, 10.07, 20.18], [-5.46, 13.97, 20.56], [-5.47, 12.82, 21.01], [-5.47, 11.68, 21.45], [-3.64, 10.84, 21.82], [-5.46, 11.68, 23.52], [-3.63, 10.87, 23.9], [-7.26, 9.75, 24.19], [-5.46, 13.25, 24.76], [-9.01, 7.82, 24.99], [-3.64, 9.0, 6.9], [-1.81, 8.25, 7.19], [-1.82, 7.11, 7.61], [-1.82, 5.96, 8.05], [-3.63, 5.13, 8.45], [-1.82, 5.87, 10.11], [-3.64, 5.0, 10.5], [-1.82, 8.59, 10.96], [-1.82, 7.45, 11.42], [-3.64, 6.58, 11.79], [-1.82, 7.27, 13.47], [-3.64, 6.4, 13.83], [-3.64, 5.26, 14.31], [-1.82, 8.85, 14.78], [-3.64, 7.97, 15.14], [-1.82, 8.67, 16.82], [-3.64, 7.79, 17.19], [-3.64, 6.66, 17.66], [-3.64, 5.52, 18.13], [-3.64, 9.37, 18.5], [-3.64, 5.34, 20.18], [-3.64, 9.22, 20.56], [-3.61, 8.07, 20.97], [-3.59, 6.92, 21.39], [-1.79, 6.04, 21.83], [-3.57, 6.8, 23.42], [-1.79, 5.92, 23.89], [-5.42, 4.9, 24.16], [-3.49, 8.48, 24.42], [-1.75, 7.68, 24.96], [-7.27, 9.0, 6.9], [-5.45, 8.25, 7.19], [-5.45, 7.11, 7.61], [-5.45, 5.96, 8.05], [-1.82, 9.85, 8.45], [-5.46, 5.87, 10.11], [-1.82, 9.72, 10.5], [-5.45, 8.59, 10.96], [-5.45, 7.45, 11.42], [-7.27, 6.58, 11.79], [-5.45, 7.27, 13.47], [-7.27, 6.4, 13.83], [-1.82, 9.99, 14.31], [-5.45, 8.85, 14.78], [-7.27, 7.97, 15.14], [-5.45, 8.67, 16.82], [-7.27, 7.79, 17.19], [-7.27, 6.66, 17.66], [-1.82, 10.25, 18.13], [-7.27, 9.37, 18.5], [-1.82, 10.07, 20.18], [-7.28, 9.25, 20.56], [-7.27, 8.09, 20.97], [-7.26, 6.93, 21.38], [-5.43, 6.1, 21.79], [-7.24, 6.86, 23.42], [-5.42, 6.09, 23.85], [-3.56, 9.67, 24.17], [-7.18, 8.55, 24.37], [-5.36, 7.85, 24.79], [0.0, 9.0, 6.9], [-3.63, 3.52, 7.19], [1.82, 7.11, 7.61], [1.82, 5.96, 8.05], [0.0, 5.13, 8.45], [1.81, 5.87, 10.11], [-0.0, 5.0, 10.5], [-3.64, 3.86, 10.96], [1.82, 7.45, 11.42], [0.0, 6.58, 11.79], [1.82, 7.27, 13.47], [0.0, 6.4, 13.83], [0.0, 5.26, 14.31], [-3.64, 4.12, 14.78], [0.0, 7.97, 15.14], [-3.64, 3.94, 16.82], [0.0, 7.79, 17.19], [0.0, 6.66, 17.66], [0.0, 5.52, 18.13], [0.0, 9.37, 18.5], [0.0, 5.34, 20.18], [0.01, 9.17, 20.56], [0.03, 8.03, 21.02], [0.05, 6.89, 21.47], [1.82, 5.99, 21.87], [0.02, 6.74, 23.5], [1.8, 5.67, 24.0], [-1.87, 4.8, 24.38], [0.03, 8.44, 24.46], [1.67, 7.86, 25.37], [1.82, 4.28, 6.9], [3.64, 3.52, 7.19], [-7.27, 11.83, 7.61], [-7.27, 10.68, 8.05], [-9.09, 9.85, 8.45], [-7.27, 10.59, 10.11], [-9.09, 9.72, 10.5], [3.63, 3.86, 10.96], [-7.27, 12.18, 11.42], [1.82, 1.85, 11.79], [-7.27, 12.0, 13.47], [1.82, 1.67, 13.83], [-9.09, 9.99, 14.31], [3.64, 4.12, 14.78], [1.82, 3.25, 15.14], [3.64, 3.94, 16.82], [1.82, 3.07, 17.19], [1.82, 1.93, 17.66], [-9.09, 10.25, 18.13], [1.82, 4.64, 18.5], [-9.09, 10.07, 20.18], [1.83, 4.46, 20.53], [1.8, 3.34, 21.02], [1.78, 2.21, 21.51], [-7.28, 10.85, 21.86], [1.77, 2.15, 23.54], [-7.33, 10.97, 24.0], [0.0, 0.23, 24.39], [1.68, 3.9, 25.72], [-7.17, 12.4, 25.36], [-1.82, 4.28, 6.9], [0.0, 3.52, 7.19], [0.0, 2.38, 7.61], [0.0, 1.23, 8.05], [3.64, 5.13, 8.45], [-0.0, 1.14, 10.11], [3.63, 5.0, 10.5], [-0.0, 3.86, 10.96], [0.0, 2.73, 11.42], [-1.82, 1.85, 11.79], [0.0, 2.55, 13.47], [-1.82, 1.67, 13.83], [3.64, 5.26, 14.31], [0.0, 4.12, 14.78], [-1.82, 3.25, 15.14], [0.0, 3.94, 16.82], [-1.82, 3.07, 17.19], [-1.82, 1.93, 17.66], [3.64, 5.52, 18.13], [-1.82, 4.64, 18.5], [3.64, 5.34, 20.18], [-1.81, 4.43, 20.55], [-1.84, 3.31, 21.05], [-1.87, 2.19, 21.55], [-0.04, 1.36, 21.89], [-1.88, 2.12, 23.6], [0.0, 1.41, 24.01], [1.74, 4.81, 24.85], [-1.95, 3.67, 24.86], [-0.24, 2.83, 25.46], [4.07, 5.57, 48.85], [1.65, 5.06, 48.2], [-4.95, 13.34, 48.14], [0.05, 6.75, 49.11], [1.36, 3.05, 46.71], [0.12, 7.96, 46.84], [-1.14, 2.28, 46.68], [-2.92, 4.26, 46.61], [-0.09, 6.63, 44.63], [-5.24, 12.88, 44.58], [1.62, 4.57, 44.57], [4.08, 5.47, 44.52], [-2.73, 4.27, 42.51], [-1.14, 2.23, 42.46], [-7.93, 10.5, 42.47], [1.26, 3.1, 42.41], [3.98, 5.46, 40.4], [1.59, 4.59, 40.35], [-5.21, 12.86, 40.34], [-0.0, 6.63, 40.3], [1.36, 3.08, 38.29], [-7.96, 10.5, 38.24], [-1.12, 2.22, 38.24], [-2.83, 4.28, 38.19], [-0.1, 6.64, 36.18], [-5.23, 12.86, 36.13], [1.61, 4.59, 36.12], [4.08, 5.45, 36.08], [-2.73, 4.27, 34.06], [-1.14, 2.23, 34.02], [-7.93, 10.5, 34.02], [1.26, 3.1, 33.97], [4.0, 5.49, 31.95], [1.61, 4.57, 31.86], [-5.23, 12.87, 31.91], [-0.0, 6.61, 31.86], [1.41, 3.13, 29.73], [0.23, 7.96, 29.71], [-1.07, 2.26, 29.81], [-2.85, 4.25, 29.76], [0.03, 6.71, 27.5], [-5.02, 13.28, 28.3], [1.66, 4.69, 27.56], [4.18, 5.58, 27.63], [-4.11, 7.93, 48.85], [-6.53, 7.42, 48.2], [-2.22, 6.25, 48.14], [-8.13, 9.11, 49.11], [-1.36, 10.14, 46.71], [-8.06, 10.32, 46.84], [-3.87, 9.37, 46.68], [-5.65, 11.35, 46.61], [-8.27, 8.99, 44.63], [-2.52, 5.79, 44.58], [-6.56, 6.93, 44.57], [-4.1, 7.83, 44.52], [-5.46, 11.36, 42.51], [-3.87, 9.32, 42.46], [0.25, 8.13, 42.47], [-1.47, 10.19, 42.41], [-4.19, 7.82, 40.4], [-6.59, 6.96, 40.35], [-2.48, 5.77, 40.34], [-8.18, 8.99, 40.3], [-1.37, 10.17, 38.29], [0.22, 8.14, 38.24], [-3.84, 9.31, 38.24], [-5.56, 11.37, 38.19], [-8.28, 9.01, 36.18], [-2.5, 5.77, 36.13], [-6.57, 6.95, 36.12], [-4.09, 7.81, 36.08], [-5.46, 11.36, 34.06], [-3.87, 9.32, 34.02], [0.25, 8.13, 34.02], [-1.47, 10.19, 33.97], [-4.2, 7.82, 31.98], [-6.6, 6.95, 31.89], [-2.48, 5.75, 31.9], [-8.2, 8.99, 31.86], [-1.33, 10.05, 29.9], [-8.05, 10.46, 29.78], [-3.86, 9.36, 29.87], [-5.62, 11.36, 29.78], [-8.17, 9.15, 27.58], [-2.29, 6.16, 28.23], [-6.56, 7.36, 28.36], [-4.1, 7.87, 27.7]], "largest_force_eV_per_A": 0.074}, "run_times": ["structure search with the learned potential PET-MAD and D3 (268 atoms): 980 s on 16 vCPUs (AMD EPYC).", "r²SCAN+rVV10 potentials and edges of a bulk crystal in our DFT code, 2 runs (5 to 8 atoms): 3 to 8 s each on 16 vCPUs (AMD EPYC).", "HSE06 band edges of a bulk crystal in our DFT code, 2 runs (5 to 8 atoms): 5 to 24 s each on 16 vCPUs (AMD EPYC, Intel Xeon).", "r²SCAN+rVV10 relaxation of a slab in our DFT code, 3 runs (88 to 268 atoms): 96 to 687 s each on 16 vCPUs (AMD EPYC, Intel Xeon).", "r²SCAN+rVV10 single point of a slab in our DFT code, 3 runs (88 to 268 atoms): 56 to 723 s each on 16 vCPUs (AMD EPYC)."]}